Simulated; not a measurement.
{"material": "I-42d SiO₂(100) on P-4m2 AlGaAs₂(100) [zincblende (110)]", "family": "junctions of semiconductors and insulators", "design": {"substrate": "AlGaAs2", "film": "SiO2 I-42d", "fit": 1}, "method": "One abrupt interface between two stoichiometric slabs in vacuum, at 0 K, with the film strained to the substrate. Indices are on the axes of each space group's standard setting. Each crystal was relaxed beforehand in r²SCAN+rVV10 in VASP. The learned potential PET-MAD ranked its faces and endings, and with D3 chose the arrangement, and but for magnetic metals and some other magnets set the film's thinning and inner displacements and each slab's far face, which DFT holds as they are. r²SCAN+rVV10 in our DFT code (PAW, 480 eV, dipole correction) relaxed up to 6 Å on each side of the interface, and the same atoms of each slab alone, for up to three pairs of endings. The values are those of the pair with the highest work of separation less the cost of its two cuts, which is the potential's less what the bare slabs gain in DFT. That pair's bare film is then compared, by its shape, with a table, made once beforehand, of the substrates that this library's calculations relaxed for the same cut of its face. Here the most like of them lies clearly above the lowest in a cell that tiles this one, of those with no more paired anions. So the film is also started from that lowest slab, strained to fit, and relaxed and run in the same way as the search's. It ends 0.71 J/m² lower, so the work of separation, the film's bare levels and the dipole are that film's. The field that carries the film's band edges to the interface in the joined cell is still fitted with the search's own film. Band edges are those of the unstrained bulk crystals in HSE06, plus any spin–orbit shift, lined up by the atoms' potentials in each slab's middle, and followed to the interface along any field there. The spin–orbit shifts of AlGaAs₂ are from r²SCAN in VASP.", "check_against_measurements": {"summary": "The valence offsets were compared with published measurements on 103 pairs, whatever face was measured, and the conduction offsets on 40, many of them derived from measured gaps. They were 0.91 and 0.93 eV off (root mean square). Half of the valence offsets were within 0.38 eV, but 19 missed by over 1 eV, and the worst by 3.9 eV. Sorted afterwards, those with a face that is said to be made neutral by a partly filled plane, or with a warning of a field, did no better than predicting no change, and those with a gap of over 6 eV were about 1.2 eV off. The work and the dipole are unchecked. About a fifth of the library was added after this comparison: most of its magnets, ordered alloys and semimetals, every crystal of over 24 atoms, and those with Pr, Nd or a noble gas.", "properties": {"valence offset": {"bar": "missed, with a mean error in a change of 0.92 eV, against a bar of 0.35 and 1.76 for predicting no change", "least_change_taken_as_resolved": "0.95 eV"}, "conduction offset": {"bar": "missed, with a mean error in a change of 0.70 eV, against a bar of 0.35 and 1.42 for predicting no change", "least_change_taken_as_resolved": "0.95 eV"}}}, "known_limit": "Our DFT code often warns that a k-mesh, which is shifted off Γ, lacks the crystal's symmetry. For 107 bulk crystals with that warning, the HSE06 gaps were within 0.1 eV of VASP's. Its effect on the slabs is untested.", "warnings": ["Under this face, AlGaAs₂'s ordered cell has planes with unlike shares of Ga and Al, where a random alloy's are alike. So its bare levels and the values belong to this ordering and ending, and needn't be the alloy's.", "AlGaAs₂ is a small ordered cell, which stands for a crystal whose mixed atoms are usually disordered. Its gap and band edges may differ from a random one's by a few tenths of an eV.", "Nothing tests how far the two crystals would react in time, or whether this interface could be grown. Other faces, endings or oxygen contents can give very different values."], "caution": "Some of these results are doubtful; see the notes after them.", "substrate": {"formula": "AlGaAs2", "space_group": "P-4m2", "lattice_lengths_A": [3.996, 3.996, 5.672], "face": "(100)", "cells_in_the_ending": 1, "outer_planes_before_relaxing": "AlAs, GaAs at 2.0 Å", "on_the_relaxed_bare_face": "each element's outermost atom lies at a depth of 0.0 Å for As, 0.7 Å for Al and 2.1 Å for Ga", "hse06_gap_eV": 1.75, "r2scan_rvv10_gap_without_spin_orbit_coupling_eV": 1.46, "spin_orbit_coupling_included": true, "bare_ionisation_energy_eV": 5.41, "bare_electron_affinity_eV": 3.66}, "film": {"formula": "SiO2", "space_group": "I-42d", "lattice_lengths_A": [4.886, 4.886, 7.298], "face": "(100)", "cells_in_the_ending": 1, "outer_planes_before_relaxing": "O, O at 0.7 Å, Si₂ at 1.2 Å, O at 1.7 Å (the cut goes through a plane of O₂, and leaves it partly filled, with O)", "on_the_relaxed_bare_face": "each element's outermost atom lies at a depth of 0.0 Å for O and 1.0 Å for Si", "note": "The lattice lengths are the unstrained crystal's, and the bare levels the strained film's.", "hse06_gap_eV": 7.83, "r2scan_rvv10_gap_without_spin_orbit_coupling_eV": 6.53, "spin_orbit_coupling_included": false, "bare_ionisation_energy_eV": 9.71, "bare_electron_affinity_eV": 1.88}, "fit": "2 cells of SiO₂(100) on 3 of AlGaAs₂(100), with [001] along [011], in 68.0 Å² and 168 atoms; the film is strained by +0.3% and −4.9% in the plane and +1.4% along its normal", "values": {"valence_offset_eV": -4.22, "conduction_offset_eV": 1.86, "work_of_separation_J_per_m2": 1.26, "shortest_distance_across_A": 1.73, "interface_dipole_eV": 0.08, "alignment": "straddling (type I), with the lower conduction edge in AlGaAs₂ and the higher valence edge in AlGaAs₂"}, "standard_errors": {}, "definitions": {"valence_offset_eV": "The film's valence edge less the substrate's.", "conduction_offset_eV": "The film's conduction edge less the substrate's.", "work_of_separation_J_per_m2": "The energy to part the interface into two relaxed slabs, with the film still strained.", "shortest_distance_across_A": "The shortest distance between an atom of the substrate and one of the film.", "interface_dipole_eV": "How far joining raises the film's levels against the substrate's, from where a common vacuum level puts them."}, "search": ["the learned potential PET-MAD, with D3's dispersion, relaxed 32 placings of 2 pairs of endings, and has a work of separation of 1.89 J/m² for this one, against its own bare slabs", "AlGaAs₂ ends, before relaxing and in one cell of its face, in AlAs, GaAs at 2.0 Å", "SiO₂ ends, before relaxing and in one cell of its face, in O, O at 0.7 Å, Si₂ at 1.2 Å, O at 1.7 Å (the cut goes through a plane of O₂, and leaves it partly filled, with O)", "AlGaAs₂'s indices are on its ordered cell's axes, and its (100) is the (110) face of its parent zincblende"], "other_endings": ["with AlGaAs₂ ending in GaAs, AlAs at 2.0 Å, the search's own cells rank 0.57 J/m² behind in the same DFT, and that pair was taken no further"], "bonding": "shortest distance across 1.73 Å (O–Al, the film's atom first); contacts within 1.17 times their covalent radii and 0.7 Å of both atoms' shortest: O–Al 4.4 per nm² at 1.73–1.94 Å, Si–As 2.9 per nm² at 2.35–2.38 Å", "structure": {"cell_A": [[3.996, 5.672, 0.0], [-7.992, 5.672, 0.0], [0.0, 0.0, 56.0]], "symbols": "Ga As Al As Ga As Al As Ga As Al As Ga As Al As Ga As Al As Ga As Al As Ga As Al As Ga As Al As Ga As Al As Ga As Al As Ga As Al As Ga As Al As Ga As Al As Ga As Al As Ga As Al As Ga As Al As Ga As Al As Ga As Al As O O Si Si O O O O Si Si O O O O Si Si O O O O Si Si O O O O Si Si O O O O Si Si O O O O Si Si O O O O Si Si O O O O Si Si O O O O Si Si O O O O Si Si O O O O Si Si O O O O Si Si O O O O Si Si O O O O Si Si O O O O Si Si O O", "substrate_atoms": 72, "positions_from_the_learned_potential_A": [[-4.0, 5.25, 7.28], [-2.0, 9.75, 6.59], [-2.0, 8.52, 8.72], [-4.0, 7.1, 8.84], [-3.99, 5.65, 10.84], [-2.0, 9.89, 10.79], [-2.0, 8.51, 12.82], [-4.0, 7.09, 12.82], [-4.0, 5.67, 14.81], [-2.0, 9.92, 14.81], [-2.0, 8.51, 16.81], [-4.0, 7.09, 16.81], [-4.0, 5.67, 18.81], [-2.0, 9.92, 18.81], [-2.0, 8.51, 20.81], [-4.0, 7.09, 20.81], [-4.0, 5.67, 22.81], [-2.0, 9.92, 22.81], [-2.05, 8.46, 24.77], [-4.05, 7.08, 24.75], [-4.01, 5.52, 26.63], [-2.14, 9.92, 26.7], [-2.27, 8.26, 28.46], [-3.88, 6.49, 28.74], [-4.0, 10.93, 7.28], [1.99, 4.08, 6.59], [2.0, 2.85, 8.72], [-0.0, 1.43, 8.84], [-3.99, 11.33, 10.84], [2.0, 4.22, 10.79], [2.0, 2.84, 12.82], [-0.0, 1.42, 12.82], [0.0, 0.0, 14.81], [2.0, 4.25, 14.81], [2.0, 2.84, 16.81], [-0.0, 1.42, 16.81], [0.0, 0.0, 18.81], [2.0, 4.25, 18.81], [2.0, 2.84, 20.81], [-0.0, 1.42, 20.81], [0.0, 0.0, 22.81], [2.0, 4.25, 22.81], [1.96, 2.86, 24.85], [-0.0, 1.38, 24.84], [3.86, 5.63, 26.88], [1.94, 4.14, 26.98], [-5.75, 8.0, 28.8], [-0.05, 1.36, 28.93], [-0.0, 5.25, 7.28], [-2.0, 4.08, 6.59], [-2.0, 2.85, 8.72], [-0.0, 7.1, 8.84], [0.0, 5.65, 10.84], [-2.0, 4.22, 10.79], [-2.0, 2.84, 12.82], [-0.0, 7.09, 12.82], [-0.0, 5.67, 14.81], [-2.0, 4.25, 14.81], [-2.0, 2.84, 16.81], [-0.0, 7.09, 16.81], [-0.0, 5.67, 18.81], [-2.0, 4.25, 18.81], [-2.0, 2.84, 20.81], [-0.0, 7.09, 20.81], [-0.0, 5.67, 22.81], [-2.0, 4.25, 22.81], [-1.92, 2.84, 24.78], [0.05, 7.16, 24.84], [0.11, 5.81, 26.9], [-1.85, 4.35, 26.66], [-1.54, 3.31, 28.81], [0.14, 7.88, 28.76], [0.01, 8.43, 49.41], [-0.24, 2.72, 48.98], [0.16, 1.13, 48.51], [-0.8, 3.78, 47.99], [-2.26, 4.3, 47.96], [0.16, 4.57, 47.01], [-0.64, 1.2, 47.03], [-0.44, 7.11, 46.42], [0.14, 5.73, 45.83], [-0.82, 8.59, 45.87], [1.66, 5.82, 45.33], [-3.86, 3.2, 44.59], [-0.79, 5.27, 44.6], [-0.33, 2.82, 43.92], [-3.82, 4.24, 43.35], [-0.82, 4.24, 43.35], [-2.32, 4.25, 42.78], [0.14, 4.63, 42.12], [-0.79, 1.02, 42.12], [-0.33, 7.07, 41.45], [0.17, 5.65, 40.88], [3.18, 5.66, 40.88], [1.67, 5.66, 40.3], [-3.85, 3.21, 39.64], [-0.79, 5.27, 39.64], [-0.33, 2.82, 38.97], [-3.82, 4.24, 38.4], [-0.82, 4.24, 38.4], [-2.32, 4.25, 37.82], [0.14, 4.63, 37.17], [-0.79, 1.02, 37.17], [-0.33, 7.07, 36.49], [0.17, 5.65, 35.92], [3.18, 5.66, 35.92], [1.67, 5.66, 35.34], [-3.9, 3.28, 34.66], [-0.83, 5.29, 34.71], [-0.34, 2.78, 34.28], [-3.79, 4.12, 33.29], [-0.79, 4.16, 33.58], [-2.24, 4.13, 32.87], [0.29, 4.4, 32.4], [-0.88, 1.35, 32.22], [-0.85, 6.52, 31.48], [0.06, 5.22, 31.03], [3.11, 6.02, 30.94], [1.57, 5.66, 30.58], [-0.74, 4.39, 29.92], [-3.99, 11.27, 49.41], [-4.23, 5.56, 48.98], [-3.84, 3.97, 48.51], [-4.79, 6.62, 47.99], [-6.26, 7.13, 47.96], [-3.84, 7.41, 47.01], [-4.64, 4.03, 47.03], [-4.43, 9.95, 46.42], [-3.86, 8.57, 45.83], [3.18, 5.76, 45.87], [-2.34, 8.66, 45.33], [0.13, 0.36, 44.59], [-4.78, 8.11, 44.6], [-4.33, 5.66, 43.92], [0.17, 1.4, 43.35], [-4.82, 7.08, 43.35], [-6.32, 7.08, 42.78], [-3.85, 7.46, 42.12], [-4.79, 3.85, 42.12], [-4.33, 9.91, 41.45], [-3.82, 8.49, 40.88], [-0.82, 8.5, 40.88], [-2.32, 8.5, 40.3], [0.14, 0.37, 39.64], [-4.79, 8.11, 39.64], [-4.33, 5.66, 38.97], [0.17, 1.4, 38.4], [-4.82, 7.08, 38.4], [-6.32, 7.08, 37.82], [-3.85, 7.46, 37.17], [-4.79, 3.85, 37.17], [-4.33, 9.91, 36.49], [-3.82, 8.49, 35.92], [-0.82, 8.5, 35.92], [-2.33, 8.5, 35.33], [0.11, 0.3, 34.62], [-4.82, 7.93, 34.78], [-4.35, 5.61, 33.51], [0.15, 1.46, 33.5], [-4.84, 7.14, 33.39], [-6.36, 7.19, 32.86], [-3.86, 7.94, 32.37], [-4.55, 3.41, 32.04], [-3.87, 10.52, 31.46], [-3.9, 8.94, 31.12], [-0.88, 8.02, 30.89], [-2.41, 8.63, 30.35], [-5.2, 8.81, 30.22]], "relaxed_positions_A": [[-4.0, 5.25, 7.28], [-2.0, 9.75, 6.59], [-2.0, 8.52, 8.72], [-4.0, 7.1, 8.84], [-3.99, 5.65, 10.84], [-2.0, 9.89, 10.79], [-2.0, 8.51, 12.82], [-4.0, 7.09, 12.82], [-4.0, 5.67, 14.81], [-2.0, 9.92, 14.81], [-2.0, 8.51, 16.81], [-4.0, 7.09, 16.81], [-4.0, 5.67, 18.81], [-2.0, 9.92, 18.81], [-2.0, 8.51, 20.81], [-4.0, 7.09, 20.81], [-4.0, 5.67, 22.81], [-2.0, 9.92, 22.81], [-2.05, 8.47, 24.78], [-4.04, 7.07, 24.77], [-4.01, 5.51, 26.65], [-2.14, 9.92, 26.72], [-2.28, 8.24, 28.45], [-3.88, 6.46, 28.77], [-4.0, 10.93, 7.28], [1.99, 4.08, 6.59], [2.0, 2.85, 8.72], [-0.0, 1.43, 8.84], [-3.99, 11.33, 10.84], [2.0, 4.22, 10.79], [2.0, 2.84, 12.82], [0.0, 1.42, 12.82], [0.0, 0.0, 14.81], [2.0, 4.25, 14.81], [2.0, 2.84, 16.81], [0.0, 1.42, 16.81], [0.0, 0.0, 18.81], [2.0, 4.25, 18.81], [2.0, 2.84, 20.81], [0.0, 1.42, 20.81], [0.0, 0.0, 22.81], [2.0, 4.25, 22.81], [1.96, 2.85, 24.84], [-0.0, 1.37, 24.84], [3.86, 5.62, 26.86], [1.94, 4.12, 26.98], [-5.74, 8.01, 28.79], [-0.05, 1.36, 28.94], [-0.0, 5.25, 7.28], [-2.0, 4.08, 6.59], [-2.0, 2.85, 8.72], [-0.0, 7.1, 8.84], [0.0, 5.65, 10.84], [-2.0, 4.22, 10.79], [-2.0, 2.84, 12.82], [0.0, 7.09, 12.82], [0.0, 5.67, 14.81], [-2.0, 4.25, 14.81], [-2.0, 2.84, 16.81], [0.0, 7.09, 16.81], [0.0, 5.67, 18.81], [-2.0, 4.25, 18.81], [-2.0, 2.84, 20.81], [0.0, 7.09, 20.81], [0.0, 5.67, 22.81], [-2.0, 4.25, 22.81], [-1.92, 2.85, 24.78], [0.05, 7.15, 24.84], [0.11, 5.8, 26.91], [-1.85, 4.35, 26.67], [-1.55, 3.32, 28.83], [0.15, 7.87, 28.77], [0.01, 8.44, 49.4], [-0.24, 2.73, 48.97], [0.15, 1.14, 48.49], [-0.8, 3.79, 47.97], [-2.26, 4.3, 47.95], [0.15, 4.58, 47.0], [-0.64, 1.2, 47.02], [-0.44, 7.12, 46.41], [0.14, 5.74, 45.82], [-0.82, 8.6, 45.86], [1.65, 5.83, 45.32], [-3.86, 3.2, 44.58], [-0.79, 5.28, 44.59], [-0.33, 2.83, 43.91], [-3.83, 4.24, 43.34], [-0.82, 4.25, 43.34], [-2.33, 4.25, 42.76], [0.14, 4.63, 42.11], [-0.79, 1.02, 42.11], [-0.33, 7.08, 41.43], [0.17, 5.66, 40.87], [3.17, 5.67, 40.87], [1.67, 5.67, 40.29], [-3.86, 3.21, 39.63], [-0.79, 5.28, 39.63], [-0.33, 2.83, 38.96], [-3.83, 4.24, 38.39], [-0.82, 4.25, 38.39], [-2.33, 4.25, 37.81], [0.14, 4.63, 37.15], [-0.79, 1.02, 37.15], [-0.33, 7.08, 36.48], [0.17, 5.66, 35.91], [3.17, 5.67, 35.91], [1.67, 5.67, 35.33], [-3.89, 3.29, 34.67], [-0.84, 5.29, 34.71], [-0.33, 2.79, 34.28], [-3.79, 4.13, 33.29], [-0.79, 4.16, 33.57], [-2.24, 4.12, 32.87], [0.29, 4.42, 32.4], [-0.88, 1.35, 32.23], [-0.85, 6.53, 31.49], [0.06, 5.24, 31.02], [3.12, 6.03, 30.94], [1.58, 5.66, 30.59], [-0.74, 4.4, 29.92], [-3.99, 11.27, 49.4], [-4.23, 5.56, 48.97], [-3.84, 3.97, 48.49], [-4.8, 6.62, 47.97], [-6.26, 7.14, 47.95], [-3.84, 7.42, 47.0], [-4.64, 4.04, 47.02], [-4.43, 9.95, 46.41], [-3.86, 8.57, 45.82], [3.18, 5.76, 45.86], [-2.34, 8.66, 45.32], [0.13, 0.36, 44.58], [-4.78, 8.12, 44.59], [-4.33, 5.66, 43.91], [0.17, 1.4, 43.34], [-4.82, 7.08, 43.34], [-6.32, 7.09, 42.76], [-3.86, 7.47, 42.11], [-4.79, 3.86, 42.11], [-4.33, 9.92, 41.43], [-3.83, 8.49, 40.87], [-0.82, 8.5, 40.87], [-2.33, 8.5, 40.29], [0.14, 0.38, 39.63], [-4.79, 8.11, 39.63], [-4.33, 5.66, 38.96], [0.17, 1.4, 38.39], [-4.82, 7.08, 38.39], [-6.32, 7.09, 37.81], [-3.86, 7.47, 37.15], [-4.79, 3.86, 37.15], [-4.33, 9.92, 36.48], [-3.83, 8.49, 35.91], [-0.82, 8.5, 35.91], [-2.33, 8.51, 35.33], [0.12, 0.31, 34.62], [-4.82, 7.94, 34.78], [-4.34, 5.62, 33.52], [0.15, 1.46, 33.49], [-4.84, 7.15, 33.38], [-6.36, 7.19, 32.85], [-3.85, 7.95, 32.36], [-4.57, 3.42, 32.06], [-3.86, 10.52, 31.49], [-3.89, 8.95, 31.11], [-0.87, 8.03, 30.89], [-2.4, 8.63, 30.34], [-5.17, 8.83, 30.2]], "largest_force_eV_per_A": 0.065}, "notes_on_the_results": {"warnings": ["Alone, the slab of SiO₂ has states deep in its gap, as a face that isn't fully reconstructed does. Its bare levels, the dipole and the work may therefore be far from a real surface's, and so may the line-up where the crystals hardly bond.", "Alone, the slab of SiO₂ has rearranged, moving an atom of O by 2.0 Å. Its bare levels are that slab's, and the work is measured against it.", "The joined cell is the search's own, and wasn't started again from the lower bare film, so it may not be the lowest. A lower one would have a higher work, and could have another line-up and dipole.", "The comparison with measurements had each search's own bare slabs and joined cell, so it doesn't test a work that is found this way."]}, "run_times": ["structure search with the learned potential PET-MAD and D3 (168 atoms): 581 s on 16 vCPUs (AMD EPYC).", "r²SCAN+rVV10 potentials and edges of a bulk crystal in our DFT code, 2 runs (4 to 6 atoms): 6 to 7 s each on 16 vCPUs (AMD EPYC, Intel Xeon).", "HSE06 band edges of a bulk crystal in our DFT code, 2 runs (4 to 6 atoms): 8 to 9 s each on 16 vCPUs (AMD EPYC).", "r²SCAN+rVV10 relaxation of a slab in our DFT code, 5 runs (72 to 168 atoms): 34 to 289 s each on 16 vCPUs (AMD EPYC).", "r²SCAN+rVV10 single point of a slab in our DFT code, 5 runs (72 to 168 atoms): 34 to 178 s each on 16 vCPUs (AMD EPYC, Intel Xeon).", "r²SCAN+rVV10 relaxation of the film that starts from the table's slab in our DFT code (96 atoms): 79 s on 16 vCPUs (Intel Xeon).", "r²SCAN+rVV10 single point of the film that starts from the table's slab in our DFT code (96 atoms): 33 s on 16 vCPUs (Intel Xeon).", "HSE06 band edges of AlGaAs₂, at listed points and over the zone, in our DFT code (4 atoms): 11 s on 16 vCPUs (AMD EPYC).", "HSE06 band edges of SiO₂, at listed points and over the zone, in our DFT code (6 atoms): 9 s on 16 vCPUs (AMD EPYC)."]}